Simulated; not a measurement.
{"series": "OH replaced by F, on hydroxylated α-Al₂O₃(0001), with 15.3 bridging OH per nm²", "what_changes": "the coverage", "about": "These values are gathered from the members' own records, and the series may have further members that aren't given here. A pair of members is compared in the methods that have both. The methods disagree on it if two put it in opposite orders, each by more than any stated margin, and it's otherwise too close to tell if one is within that margin. Signs are counted likewise. A percentage is null where the mean size is within the margin. Agreement between methods doesn't show that they're right.", "quantities": [{"quantity": "the mean energy of OH(surface) + HF(g) → F(surface) + H₂O(g), in eV", "methods_and_checks": ["r²SCAN+rVV10, on the lowest structures that a search on learned potentials and DFT's relaxations found. A mean or a change counts from the starting surface. RPBE, rev-vdW-DF2 and HSE06 are single points on the r²SCAN+rVV10 structures and lattice, and of those only rev-vdW-DF2 has dispersion. The cell keeps the untreated lattice, so a modified layer can be strained. Energies have no zero-point, thermal or spin–orbit terms, and none is a barrier. These values haven't been checked against measurements."], "members": [{"member": "0.7 per nm², or 1/7 for each (1×1) cell of the unreconstructed face", "note": "The added atoms lie on the surface, and break none of its back bonds.", "r²SCAN+rVV10": -0.73, "RPBE": -0.82, "rev-vdW-DF2": -0.69, "HSE06": -0.76}, {"member": "5.1 per nm², or 1 for each (1×1) cell of the unreconstructed face", "note": "The added atoms lie on the surface, and break none of its back bonds.", "r²SCAN+rVV10": -0.7, "RPBE": -0.79, "rev-vdW-DF2": -0.66, "HSE06": -0.72}, {"member": "10.2 per nm², or 2 for each (1×1) cell of the unreconstructed face", "note": "The added atoms lie on the surface, and break none of its back bonds.", "r²SCAN+rVV10": -0.55, "RPBE": -0.65, "rev-vdW-DF2": -0.51, "HSE06": -0.57}, {"member": "15.3 per nm², or 3 for each (1×1) cell of the unreconstructed face", "note": "The added atoms lie on the surface, and break none of its back bonds.", "r²SCAN+rVV10": -0.47, "RPBE": -0.57, "rev-vdW-DF2": -0.43, "HSE06": -0.49}], "agreement": {"margin": 0.03, "all methods": {"on_each_member's_sign": {"agree": 4, "disagree": 0}, "on_each_pair's_order": {"agree": 5, "disagree": 0, "too_close_to_tell": 1}}, "RPBE against r²SCAN+rVV10": {"on_each_member's_sign": {"agree": 4, "disagree": 0}, "on_each_pair's_order": {"agree": 5, "disagree": 0, "too_close_to_tell": 1}, "mean_difference": -0.095, "mean_absolute_difference_as_percent_of_the_mean_size": 15.5, "mean_absolute_difference_in_changes_between_members_as_percent_of_their_mean_size": 4.3}, "rev-vdW-DF2 against r²SCAN+rVV10": {"on_each_member's_sign": {"agree": 4, "disagree": 0}, "on_each_pair's_order": {"agree": 5, "disagree": 0, "too_close_to_tell": 1}, "mean_difference": 0.04, "mean_absolute_difference_as_percent_of_the_mean_size": 6.5, "mean_absolute_difference_in_changes_between_members_as_percent_of_their_mean_size": 0.0}, "HSE06 against r²SCAN+rVV10": {"on_each_member's_sign": {"agree": 4, "disagree": 0}, "on_each_pair's_order": {"agree": 5, "disagree": 0, "too_close_to_tell": 1}, "mean_difference": -0.0225, "mean_absolute_difference_as_percent_of_the_mean_size": 3.7, "mean_absolute_difference_in_changes_between_members_as_percent_of_their_mean_size": 3.2}}}, {"quantity": "the rise of the vacuum level over the slab's inside, in eV", "methods_and_checks": ["r²SCAN+rVV10, on the lowest structures that a search on learned potentials and DFT's relaxations found. A mean or a change counts from the starting surface. RPBE, rev-vdW-DF2 and HSE06 are single points on the r²SCAN+rVV10 structures and lattice, and of those only rev-vdW-DF2 has dispersion. The cell keeps the untreated lattice, so a modified layer can be strained. Energies have no zero-point, thermal or spin–orbit terms, and none is a barrier. These values haven't been checked against measurements."], "members": [{"member": "0.7 per nm², or 1/7 for each (1×1) cell of the unreconstructed face", "r²SCAN+rVV10": 0.14, "RPBE": 0.14, "rev-vdW-DF2": 0.14, "HSE06": 0.15}, {"member": "5.1 per nm², or 1 for each (1×1) cell of the unreconstructed face", "r²SCAN+rVV10": 1.15, "RPBE": 1.1, "rev-vdW-DF2": 1.1, "HSE06": 1.2}, {"member": "10.2 per nm², or 2 for each (1×1) cell of the unreconstructed face", "r²SCAN+rVV10": 2.56, "RPBE": 2.46, "rev-vdW-DF2": 2.47, "HSE06": 2.66}, {"member": "15.3 per nm², or 3 for each (1×1) cell of the unreconstructed face", "r²SCAN+rVV10": 3.44, "RPBE": 3.31, "rev-vdW-DF2": 3.32, "HSE06": 3.57}], "agreement": {"margin": 0.03, "all methods": {"on_each_member's_sign": {"agree": 4, "disagree": 0}, "on_each_pair's_order": {"agree": 6, "disagree": 0}}, "RPBE against r²SCAN+rVV10": {"on_each_member's_sign": {"agree": 4, "disagree": 0}, "on_each_pair's_order": {"agree": 6, "disagree": 0}, "mean_difference": -0.07, "mean_absolute_difference_as_percent_of_the_mean_size": 3.8, "mean_absolute_difference_in_changes_between_members_as_percent_of_their_mean_size": 3.9}, "rev-vdW-DF2 against r²SCAN+rVV10": {"on_each_member's_sign": {"agree": 4, "disagree": 0}, "on_each_pair's_order": {"agree": 6, "disagree": 0}, "mean_difference": -0.065, "mean_absolute_difference_as_percent_of_the_mean_size": 3.6, "mean_absolute_difference_in_changes_between_members_as_percent_of_their_mean_size": 3.5}, "HSE06 against r²SCAN+rVV10": {"on_each_member's_sign": {"agree": 4, "disagree": 0}, "on_each_pair's_order": {"agree": 6, "disagree": 0}, "mean_difference": 0.0725, "mean_absolute_difference_as_percent_of_the_mean_size": 4.0, "mean_absolute_difference_in_changes_between_members_as_percent_of_their_mean_size": 3.6}}}, {"quantity": "the energy to take off AlF₃(g), in eV", "methods_and_checks": ["r²SCAN+rVV10. Each value is one local removal from the lowest structure that a search found, with ligands from within 5 Å. What stays behind was only relaxed, so a value is an upper bound, and can jump by several eV between members with the atom that was within reach and how well its hole heals. All the methods share those structures, so their agreement doesn't make such a jump a trend in etching. None has been checked against a measurement. RPBE, rev-vdW-DF2 and HSE06 are single points on the r²SCAN+rVV10 structures and lattice, and of those only rev-vdW-DF2 has dispersion. The cell keeps the untreated lattice, so a modified layer can be strained. Energies have no zero-point, thermal or spin–orbit terms, and none is a barrier."], "members": [{"member": "5.1 per nm², or 1 for each (1×1) cell of the unreconstructed face", "note": "Bonds cut: 5 Al–O and 5 Al–F. It had 1 of its 3 ligands, and took 2 from other atoms.", "r²SCAN+rVV10": 5.45, "RPBE": 2.85, "rev-vdW-DF2": 4.61, "HSE06": 4.34}, {"member": "10.2 per nm², or 2 for each (1×1) cell of the unreconstructed face", "note": "Bonds cut: 4 Al–O and 4 Al–F. It had 2 of its 3 ligands, and took 1 from other atoms.", "r²SCAN+rVV10": 4.81, "RPBE": 2.34, "rev-vdW-DF2": 3.98, "HSE06": 3.72}, {"member": "15.3 per nm², or 3 for each (1×1) cell of the unreconstructed face", "note": "Bonds cut: 3 Al–O and 3 Al–F. It had 3 of its 3 ligands already.", "r²SCAN+rVV10": 4.73, "RPBE": 2.34, "rev-vdW-DF2": 3.89, "HSE06": 3.67}], "agreement": {"margin": 0.03, "all methods": {"on_each_member's_sign": {"agree": 3, "disagree": 0}, "on_each_pair's_order": {"agree": 2, "disagree": 0, "too_close_to_tell": 1}}, "RPBE against r²SCAN+rVV10": {"on_each_member's_sign": {"agree": 3, "disagree": 0}, "on_each_pair's_order": {"agree": 2, "disagree": 0, "too_close_to_tell": 1}, "mean_difference": -2.49, "mean_absolute_difference_as_percent_of_the_mean_size": 49.8, "mean_absolute_difference_in_changes_between_members_as_percent_of_their_mean_size": 29.2}, "rev-vdW-DF2 against r²SCAN+rVV10": {"on_each_member's_sign": {"agree": 3, "disagree": 0}, "on_each_pair's_order": {"agree": 3, "disagree": 0}, "mean_difference": -0.837, "mean_absolute_difference_as_percent_of_the_mean_size": 16.7, "mean_absolute_difference_in_changes_between_members_as_percent_of_their_mean_size": 1.4}, "HSE06 against r²SCAN+rVV10": {"on_each_member's_sign": {"agree": 3, "disagree": 0}, "on_each_pair's_order": {"agree": 3, "disagree": 0}, "mean_difference": -1.09, "mean_absolute_difference_as_percent_of_the_mean_size": 21.7, "mean_absolute_difference_in_changes_between_members_as_percent_of_their_mean_size": 6.9}}}]}